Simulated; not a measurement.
{"subject": "Diffusion of B as an interstitial along the Σ7 (321)[-111] symmetric tilt boundary of RuAl (CsCl type)", "series": ["Interstitials diffusing along the Σ7 (321)[-111] symmetric tilt boundary of RuAl (CsCl type), in which the moving element changes", "Diffusion of B as an interstitial along grain boundaries of RuAl (CsCl type), in which the boundary changes"], "method": "Plane-wave PAW r²SCAN, at a cutoff of 450 eV, with no spin–orbit coupling, zero-point energy, tunnelling or entropy. The periodic cell has 180 sites and one defect, 9.4 Å from its images. Its size is fixed, as are the atoms at its second boundary, 12.2 Å away. The perfect crystal's cell has 128 sites, and meshes that are about as dense. A learned potential proposed the defect's forms and the hops between them, some of several atoms at once, within about 4.5 Å of the boundary. An optimiser of ours then relaxed on r²SCAN's forces the forms that might be lowest, and the forms and saddles of the lowest routes, aiming at 0.03 eV/Å, on 4 k-points and with a Gaussian smearing of 0.25 eV. Those runs had no spin. Hops in which atoms pass from site to site in a ring round the cell, or that take an antisite about half its width from the rest of the defect, were left out. Each relaxed hop was traced from end to end, in steps that move no atom by more than about 1 Å, so a short one may have no points but its ends and its top. No frequencies were calculated. Each energy is a single point on 23 k-points, with a search for lower electronic states, extrapolated from a smearing of 0.15 eV. There the program solves a few k-points and interpolates to the rest, and the search's trials take a coarser mesh. The other methods are such single points on r²SCAN's deciding structures, on 23 k-points, scaled to their own volume of RuAl: PBEsol (360 eV, lengths × 0.9975) and RPBE (360 eV, lengths × 1.0131). Lengths, charges and moments are r²SCAN's. A route is a chain of hops that carries B on without end, at least partly along the named direction, and its migration barrier is its highest point over that defect's lowest form. Each migration barrier counts from the lowest state in its own cell, so where the boundary binds the mover it can have a higher one than the crystal and still carry more.", "known_errors": "In random cases without a gap, a second search, twice as hard and on another potential, changed the easiest direction's value by 0.03 eV on average (2% of the mean value), and by over 0.1 eV in 4 of 32, and the other direction's by 0.02 eV on average (1% of the mean value), and by over 0.1 eV in 3 of 32. In tests, mostly of metals' grain boundaries, a new search in a cell of about twice the area changed the easiest direction's value by 0.15 eV on average (8% of the mean value), and by over 0.1 eV in 7 of 12, and the other direction's by 0.13 eV on average (6% of the mean value), and by over 0.1 eV in 3 of 11. One ordered boundary or interface at 0 K isn't a real one, which is more disordered and has many routes.", "lab_check": "Too few measurements could be compared to pass or fail our migration barriers in conducting compounds. The mean error of r²SCAN was 1.56 eV for 3 loosely measured activation energies of guests in films of TiN (205% of their size, with all of ours too high). Such measurements disagree widely, and a film may have open gaps between its grains.", "clean_boundary": {"method": "r²SCAN", "crystal": "CsCl type", "sigma": 7, "disorientation_deg": 38.21, "energy_J_m2": 1.542, "excess_volume_A": 0.24, "work_of_separation_J_m2": 3.82, "roomiest_hole_radius_A": 1.94, "roomiest_hole_radius_in_the_bulk_A": 1.67, "repeat_in_coincidence_cells": 1, "found_by": "A search of 764 trials on interatomic potentials, ranked by the learned PET-MAD, varied the grains' slide, the boundary's number of atoms and its repeat, at the crystal's composition. r²SCAN relaxed the lowest candidates, and this is the lowest of those that ended soundly, or the simplest that ties with it."}, "in_the_perfect_crystal": [{"defect": "B as an interstitial", "searched": {"PET-MAD": {"starts": 23, "forms": 2, "paths": 13}, "r²SCAN": {"forms": 1, "paths": 1, "further_tops_looked_at": 1}}, "forms": [{"form": "A", "B": {"neighbours_A": {"Al": [1.97, 1.97], "Ru": [2.04, 2.04, 2.04, 2.04]}, "next_atom_beyond_those_A": 3.35, "Voronoi_volume_A3": 8.2, "Bader_charge_e": -1.06}, "over_the_lowest_form_eV": {"r²SCAN": 0.0}}], "main_hops": [{"hop": 1, "between_forms": ["A", "A"], "atoms_that_move_A": [["B", 2.11]], "B_at_the_top": {"neighbours_A": {"Ru": [1.83, 2.1, 2.36, 2.37], "Al": [1.92, 2.43, 2.43]}, "next_atom_beyond_those_A": 2.8, "Voronoi_volume_A3": 9.4, "Bader_charge_e": -0.55}, "top_over_its_two_ends_eV": {"r²SCAN": [1.38, 1.38]}, "top_over_the_lowest_form_eV": {"r²SCAN": 1.38}}], "lowest_route_in_any_direction": {"hops_in_a_repeat": 2, "repeat_A": 2.98, "highest_hop": 1, "migration_barrier_eV": {"r²SCAN": 1.38, "PBEsol": 1.37, "RPBE": 1.29}}}], "at_the_boundary": [{"defect": "B as an interstitial", "searched": {"PET-MAD": {"starts": 222, "forms": 45, "paths": 299}, "r²SCAN": {"forms": 7, "paths": 8, "further_tops_looked_at": 13}}, "forms": [{"form": "A", "B": {"height_A": 1.1, "neighbours_A": {"Ru": [2.11, 2.15, 2.32, 2.37, 2.38], "Al": [2.12, 2.25, 2.53]}, "next_atom_beyond_those_A": 3.29, "Voronoi_volume_A3": 10.0, "Bader_charge_e": -0.88}, "over_the_lowest_form_eV": {"r²SCAN": 0.0}}, {"form": "B", "B": {"height_A": 1.12, "neighbours_A": {"Ru": [1.99, 2.04, 2.15, 2.27], "Al": [2.19, 2.2]}, "next_atom_beyond_those_A": 3.04, "Voronoi_volume_A3": 10.2, "Bader_charge_e": -0.64}, "over_the_lowest_form_eV": {"r²SCAN": 0.05}}, {"form": "C", "B": {"height_A": 0.1, "neighbours_A": {"Ru": [1.99, 1.99, 2.02, 2.04], "Al": [2.1, 2.11]}, "next_atom_beyond_those_A": 2.93, "Voronoi_volume_A3": 8.6, "Bader_charge_e": -0.75}, "over_the_lowest_form_eV": {"r²SCAN": 0.22}}, {"form": "D", "B": {"height_A": 1.24, "neighbours_A": {"Ru": [2.01, 2.17, 2.25, 2.31], "Al": [2.08, 2.23, 2.26]}, "next_atom_beyond_those_A": 3.05, "Voronoi_volume_A3": 9.9, "Bader_charge_e": -0.81}, "over_the_lowest_form_eV": {"r²SCAN": 0.87}}, {"form": "E", "B": {"height_A": 1.81, "neighbours_A": {"Ru": [1.95, 2.01, 2.07, 2.08], "Al": [2.05, 2.06]}, "next_atom_beyond_those_A": 3.21, "Voronoi_volume_A3": 8.5, "Bader_charge_e": -0.83}, "over_the_lowest_form_eV": {"r²SCAN": 1.41}}, {"form": "F", "B": {"height_A": 3.2, "neighbours_A": {"Al": [1.98, 1.99], "Ru": [2.01, 2.02, 2.04, 2.1]}, "next_atom_beyond_those_A": 3.31, "Voronoi_volume_A3": 8.4, "Bader_charge_e": -0.99}, "over_the_lowest_form_eV": {"r²SCAN": 1.88}}], "main_hops": [{"hop": 1, "between_forms": ["B", "A"], "atoms_that_move_A": [["B", 1.32]], "B_at_the_top": {"height_A": 1.18, "neighbours_A": {"Ru": [2.01, 2.09, 2.29, 2.41], "Al": [2.11, 2.52]}, "next_atom_beyond_those_A": 2.66, "Voronoi_volume_A3": 10.7, "Bader_charge_e": -0.6}, "top_over_its_two_ends_eV": {"r²SCAN": [0.18, 0.23]}, "top_over_the_lowest_form_eV": {"r²SCAN": 0.23}}, {"hop": 2, "between_forms": ["B", "D"], "atoms_that_move_A": [["B", 1.86]], "B_at_the_top": {"height_A": 1.18, "neighbours_A": {"Ru": [1.99, 2.17, 2.26, 2.5], "Al": [2.1, 2.29, 2.3]}, "next_atom_beyond_those_A": 2.83, "Voronoi_volume_A3": 10.2, "Bader_charge_e": -0.78}, "top_over_its_two_ends_eV": {"r²SCAN": [0.84, 0.02]}, "top_over_the_lowest_form_eV": {"r²SCAN": 0.89}}, {"hop": 3, "between_forms": ["A", "D"], "atoms_that_move_A": [["B", 2.09]], "B_at_the_top": {"height_A": 1.25, "neighbours_A": {"Ru": [1.97, 2.17, 2.44], "Al": [2.11, 2.29, 2.33]}, "next_atom_beyond_those_A": 2.72, "Voronoi_volume_A3": 10.5, "Bader_charge_e": -0.73}, "top_over_its_two_ends_eV": {"r²SCAN": [1.06, 0.19]}, "top_over_the_lowest_form_eV": {"r²SCAN": 1.06}}, {"hop": 4, "between_forms": ["A", "C"], "atoms_that_move_A": [["B", 3.06]], "B_at_the_top": {"height_A": 0.82, "neighbours_A": {"Ru": [1.93, 1.97], "Al": [2.2, 2.25]}, "next_atom_beyond_those_A": 2.6, "Voronoi_volume_A3": 10.9, "Bader_charge_e": -0.61}, "top_over_its_two_ends_eV": {"r²SCAN": [1.49, 1.27]}, "top_over_the_lowest_form_eV": {"r²SCAN": 1.49}}, {"hop": 5, "between_forms": ["F", "E"], "atoms_that_move_A": [["B", 1.96]], "B_at_the_top": {"height_A": 2.81, "neighbours_A": {"Ru": [2.02, 2.02, 2.17, 2.26], "Al": [2.05, 2.16]}, "next_atom_beyond_those_A": 2.77, "Voronoi_volume_A3": 9.6, "Bader_charge_e": -0.7}, "top_over_its_two_ends_eV": {"r²SCAN": [0.14, 0.61]}, "top_over_the_lowest_form_eV": {"r²SCAN": 2.02}}, {"hop": 6, "between_forms": ["E", "C"], "atoms_that_move_A": [["B", 2.35]], "B_at_the_top": {"height_A": 1.11, "neighbours_A": {"Ru": [1.91, 1.99, 2.41], "Al": [2.15, 2.17, 2.25]}, "next_atom_beyond_those_A": 2.68, "Voronoi_volume_A3": 9.9, "Bader_charge_e": -0.8}, "top_over_its_two_ends_eV": {"r²SCAN": [0.74, 1.93]}, "top_over_the_lowest_form_eV": {"r²SCAN": 2.15}}, {"hop": 7, "between_forms": ["B", "F"], "atoms_that_move_A": [["B", 2.35]], "B_at_the_top": {"height_A": 2.07, "neighbours_A": {"Ru": [1.84, 1.99, 2.11], "Al": [1.93]}, "next_atom_beyond_those_A": 2.46, "Voronoi_volume_A3": 9.7, "Bader_charge_e": -0.36}, "top_over_its_two_ends_eV": {"r²SCAN": [2.58, 0.74]}, "top_over_the_lowest_form_eV": {"r²SCAN": 2.63}}], "lowest_route_along_[-111]": {"hops_in_a_repeat": 3, "repeat_A": {"[-111]": 5.17, "[1-45]": 0.0}, "highest_hop": 3, "migration_barrier_eV": {"r²SCAN": 1.06, "PBEsol": 1.05, "RPBE": 0.96}}, "lowest_route_along_[1-45]": {"hops_in_a_repeat": 5, "repeat_A": {"[-111]": 3.44, "[1-45]": 6.44}, "highest_hop": 7, "migration_barrier_eV": {"r²SCAN": 2.63, "PBEsol": 2.64, "RPBE": 2.38}}}], "result": {"in the perfect crystal": {"migration_barrier_eV": {"r²SCAN": 1.38, "PBEsol": 1.37, "RPBE": 1.29}}, "along [-111]": {"migration_barrier_eV": {"r²SCAN": 1.06, "PBEsol": 1.05, "RPBE": 0.96}}, "along [1-45]": {"migration_barrier_eV": {"r²SCAN": 2.63, "PBEsol": 2.64, "RPBE": 2.38}}, "segregation_energy_eV_negative_if_bound": {"r²SCAN": -1.47, "PBEsol": -1.49, "RPBE": -1.31}, "easiest_top_over_the_lowest_state_in_the_perfect_crystal_eV": {"r²SCAN": -0.41, "PBEsol": -0.44, "RPBE": -0.35}, "easiest_direction_less_the_perfect_crystal_eV": {"r²SCAN": -0.32, "PBEsol": -0.32, "RPBE": -0.34}, "agreement": "The methods agree on the sign. In r²SCAN, PBEsol and RPBE the migration barrier is lower along the boundary. They span 0.02 eV, or 6% of the largest.", "with_the_segregation_energy_counted": {"about": "That difference plus the segregation energy is the change in the activation energy of the flux that this defect carries, while it's dilute and in equilibrium with the perfect crystal. A strongly bound one soon fills its sites, and then gains less. Another defect may carry more.", "easiest_direction_less_the_perfect_crystal_eV": {"r²SCAN": -1.79, "PBEsol": -1.81, "RPBE": -1.65}, "agreement": "The methods agree on the sign. In r²SCAN, PBEsol and RPBE that flux has a lower activation energy along the boundary. They span 0.16 eV, or 9% of the largest."}, "log10_rates": {"about": "The common logarithm of (kT/h) exp(−E/kT), per second, with that migration barrier as E. The prefactor is assumed, and entropies and correlation are left out, so it may be off by a few powers of ten. It's for a defect that is already there.", "at_100_C": {"easiest direction": {"r²SCAN": -1.4, "PBEsol": -1.3, "RPBE": -0.1, "spread": 1.3}, "perfect crystal": {"r²SCAN": -5.7, "PBEsol": -5.6, "RPBE": -4.5, "spread": 1.2}}, "at_400_C": {"easiest direction": {"r²SCAN": 5.2, "PBEsol": 5.3, "RPBE": 6.0, "spread": 0.8}, "perfect crystal": {"r²SCAN": 2.8, "PBEsol": 2.9, "RPBE": 3.5, "spread": 0.7}}}}, "structures": {"of": "B as an interstitial, at the boundary, relaxed in r²SCAN", "cell_A": [[8.6113, -6.4441, 0.0], [6.889, 6.4441, 0.0], [0.0, 0.0, 24.3946]], "boundary_at_z_A": 12.2, "symbols": "Ru Al Al Ru Al Ru Al Ru Ru Al Al Ru Al Ru Al Ru Ru Al Al Ru Al Ru Al Ru Ru Al Ru Al Ru Al Ru Al Al Ru Al Ru Ru Al Al Ru Al Ru Al Ru Al Ru Al Ru Al Ru Al Ru Ru Al Ru Al Ru Al Ru Al Ru Al Al Ru Al Ru Ru Al Al Ru Al Ru Al Ru Al Ru Ru Al Ru Al Ru Al Ru Al Al Ru Al Ru Ru Al Al Ru Al Ru Al Ru Al Ru Al Ru Al Ru Al Ru Ru Al Ru Al Ru Al Ru Al Ru Al Al Ru Al Ru Ru Al Al Ru Al Ru Al Ru Al Ru Ru Al Ru Al Ru Al Ru Al Al Ru Al Ru Ru Al Al Ru Al Ru Al Ru Al Ru Al Ru Al Ru Al Ru Ru Al Ru Al Ru Al Ru Al Ru Al Al Ru Al Ru Ru Al Al Ru Al Ru Al Ru Al Ru B", "lowest_form_A": [[5.15, 5.4, 1.2], [2.59, 5.36, 1.29], [2.49, 5.55, 22.92], [5.05, 5.54, 22.98], [6.0, 3.39, 24.08], [3.42, 3.36, 24.21], [4.2, 0.96, 24.32], [1.65, 1.0, 24.38], [10.31, 5.4, 1.2], [7.76, 5.36, 1.29], [7.66, 5.55, 22.92], [10.21, 5.54, 22.98], [11.16, 3.39, 24.08], [8.59, 3.36, 24.21], [9.37, 0.96, 24.32], [6.82, 1.0, 24.38], [15.48, 5.4, 1.2], [12.93, 5.36, 1.29], [12.82, 5.55, 22.92], [15.38, 5.54, 22.98], [16.33, 3.39, 24.08], [13.75, 3.36, 24.21], [14.54, 0.96, 24.32], [11.98, 1.0, 24.38], [5.31, 1.28, 2.08], [2.75, 1.27, 2.18], [1.66, 3.53, 2.68], [4.24, 3.56, 2.74], [3.46, 5.86, 3.61], [6.05, 5.85, 3.62], [3.52, 1.73, 4.45], [0.93, 1.72, 4.47], [2.57, 4.0, 5.14], [5.17, 4.0, 5.16], [4.33, 6.3, 5.99], [1.75, 6.3, 6.0], [1.77, 2.16, 6.82], [4.37, 2.16, 6.84], [6.04, 4.45, 7.56], [3.46, 4.44, 7.55], [0.89, 0.27, 8.36], [3.49, 0.3, 8.37], [2.68, 2.63, 9.2], [5.26, 2.62, 9.26], [4.27, 4.89, 9.88], [1.73, 4.88, 9.94], [4.4, 0.81, 10.7], [1.85, 0.78, 10.7], [0.79, 2.9, 11.39], [3.37, 3.04, 11.92], [2.64, 5.44, 12.17], [5.19, 5.35, 12.2], [1.73, 1.19, 13.36], [4.3, 1.11, 13.48], [1.72, 5.26, 14.44], [4.21, 5.24, 14.46], [5.25, 2.94, 14.88], [2.7, 2.9, 15.1], [3.44, 0.61, 15.83], [0.86, 0.63, 15.82], [3.41, 4.74, 16.71], [5.97, 4.74, 16.69], [4.33, 2.45, 17.38], [1.71, 2.44, 17.41], [2.55, 0.13, 18.22], [5.13, 0.13, 18.22], [5.12, 4.27, 19.06], [2.52, 4.26, 19.07], [0.85, 1.96, 19.78], [3.42, 1.97, 19.78], [6.0, 6.12, 20.6], [3.4, 6.1, 20.61], [4.18, 3.76, 21.45], [1.61, 3.77, 21.48], [2.63, 1.51, 22.11], [5.19, 1.52, 22.18], [10.47, 1.28, 2.08], [7.92, 1.27, 2.18], [6.82, 3.53, 2.68], [9.41, 3.57, 2.75], [8.62, 5.86, 3.62], [11.22, 5.85, 3.63], [8.68, 1.73, 4.45], [6.1, 1.72, 4.48], [7.74, 4.0, 5.15], [10.34, 4.01, 5.17], [9.5, 6.3, 6.0], [6.92, 6.3, 5.99], [6.94, 2.16, 6.84], [9.54, 2.16, 6.84], [11.2, 4.44, 7.57], [8.62, 4.43, 7.56], [6.06, 0.29, 8.39], [8.64, 0.31, 8.39], [7.85, 2.62, 9.26], [10.41, 2.59, 9.27], [9.44, 4.85, 9.9], [6.88, 4.86, 9.97], [9.53, 0.75, 10.74], [7.0, 0.8, 10.78], [6.04, 2.98, 11.82], [8.63, 3.03, 11.98], [7.83, 5.47, 12.14], [10.39, 5.41, 12.2], [6.9, 1.03, 13.4], [9.45, 1.02, 13.48], [6.79, 5.2, 14.3], [9.3, 5.21, 14.4], [10.39, 2.92, 14.86], [7.82, 2.88, 14.94], [8.62, 0.62, 15.86], [6.01, 0.62, 15.85], [8.55, 4.72, 16.66], [11.11, 4.72, 16.69], [9.5, 2.46, 17.38], [6.89, 2.44, 17.39], [7.71, 0.13, 18.23], [10.3, 0.14, 18.23], [10.28, 4.26, 19.06], [7.68, 4.26, 19.06], [6.01, 1.96, 19.77], [8.59, 1.98, 19.78], [11.16, 6.12, 20.6], [8.57, 6.1, 20.6], [9.34, 3.76, 21.45], [6.77, 3.77, 21.47], [7.8, 1.52, 22.11], [10.36, 1.52, 22.18], [15.64, 1.28, 2.08], [13.08, 1.28, 2.17], [11.99, 3.53, 2.69], [14.57, 3.57, 2.74], [13.79, 5.86, 3.62], [16.39, 5.86, 3.62], [13.84, 1.73, 4.43], [11.27, 1.72, 4.47], [12.9, 4.0, 5.15], [15.5, 4.01, 5.16], [14.67, 6.3, 6.0], [12.08, 6.3, 6.0], [12.1, 2.16, 6.83], [14.68, 2.16, 6.78], [16.37, 4.46, 7.54], [13.79, 4.44, 7.56], [11.22, 0.29, 8.37], [13.81, 0.3, 8.36], [12.99, 2.62, 9.23], [15.55, 2.59, 9.12], [14.63, 4.87, 9.91], [12.05, 4.87, 9.98], [14.7, 0.77, 10.67], [12.15, 0.81, 10.76], [11.19, 2.99, 11.82], [13.75, 2.96, 11.9], [13.04, 5.39, 12.15], [15.6, 5.13, 12.29], [12.07, 1.05, 13.4], [14.62, 1.06, 13.46], [11.91, 5.2, 14.31], [14.48, 5.28, 14.47], [15.55, 3.0, 14.82], [12.96, 2.91, 14.95], [13.81, 0.65, 15.84], [11.23, 0.69, 15.9], [13.71, 4.72, 16.68], [16.28, 4.72, 16.73], [14.66, 2.46, 17.4], [12.07, 2.46, 17.41], [12.9, 0.15, 18.23], [15.48, 0.14, 18.21], [15.45, 4.26, 19.07], [12.85, 4.27, 19.08], [11.18, 1.96, 19.77], [13.76, 1.98, 19.79], [16.33, 6.12, 20.61], [13.74, 6.1, 20.61], [14.51, 3.76, 21.46], [11.94, 3.77, 21.48], [12.96, 1.51, 22.11], [15.53, 1.52, 22.19], [1.48, 3.5, 13.3]], "top_of_the_easiest_route_A": [[5.15, 5.4, 1.2], [2.59, 5.36, 1.29], [2.49, 5.55, 22.92], [5.05, 5.54, 22.98], [6.0, 3.39, 24.08], [3.42, 3.36, 24.21], [4.2, 0.96, 24.32], [1.65, 1.0, 24.38], [10.31, 5.4, 1.2], [7.76, 5.36, 1.29], [7.66, 5.55, 22.92], [10.21, 5.54, 22.98], [11.16, 3.39, 24.08], [8.59, 3.36, 24.21], [9.37, 0.96, 24.32], [6.82, 1.0, 24.38], [15.48, 5.4, 1.2], [12.93, 5.36, 1.29], [12.82, 5.55, 22.92], [15.38, 5.54, 22.98], [16.33, 3.39, 24.08], [13.75, 3.36, 24.21], [14.54, 0.96, 24.32], [11.98, 1.0, 24.38], [5.32, 1.29, 2.07], [2.77, 1.29, 2.18], [1.67, 3.54, 2.69], [4.25, 3.58, 2.74], [3.47, 5.88, 3.61], [6.07, 5.87, 3.62], [3.53, 1.75, 4.44], [0.95, 1.74, 4.46], [2.59, 4.02, 5.14], [5.2, 4.03, 5.16], [4.37, 6.34, 5.99], [1.78, 6.33, 6.0], [1.8, 2.18, 6.8], [4.41, 2.19, 6.82], [6.07, 4.49, 7.54], [3.5, 4.48, 7.53], [0.93, 0.32, 8.37], [3.52, 0.33, 8.34], [2.73, 2.66, 9.13], [5.33, 2.64, 9.21], [4.32, 4.91, 9.86], [1.75, 4.89, 9.95], [4.46, 0.77, 10.63], [1.89, 0.88, 10.73], [0.93, 3.08, 11.77], [3.56, 2.98, 11.66], [2.67, 5.43, 12.12], [5.21, 5.38, 12.21], [1.78, 1.18, 13.4], [4.3, 1.03, 13.44], [1.66, 5.06, 14.3], [4.18, 5.34, 14.48], [5.01, 3.0, 14.71], [2.5, 2.81, 15.33], [3.43, 0.57, 15.84], [0.84, 0.6, 15.85], [3.37, 4.73, 16.72], [5.94, 4.7, 16.66], [4.29, 2.43, 17.38], [1.66, 2.4, 17.52], [2.54, 0.09, 18.22], [5.12, 0.12, 18.2], [5.1, 4.24, 19.05], [2.5, 4.26, 19.09], [0.81, 1.94, 19.83], [3.41, 1.96, 19.79], [5.98, 6.1, 20.6], [3.39, 6.09, 20.61], [4.17, 3.75, 21.45], [1.6, 3.77, 21.48], [2.62, 1.5, 22.11], [5.19, 1.51, 22.18], [10.48, 1.29, 2.08], [7.93, 1.29, 2.18], [6.83, 3.54, 2.69], [9.42, 3.58, 2.74], [8.64, 5.87, 3.61], [11.23, 5.87, 3.62], [8.7, 1.75, 4.45], [6.12, 1.74, 4.47], [7.76, 4.02, 5.14], [10.36, 4.03, 5.16], [9.53, 6.32, 5.98], [6.95, 6.33, 5.99], [6.98, 2.19, 6.82], [9.58, 2.19, 6.84], [11.24, 4.48, 7.55], [8.66, 4.46, 7.55], [6.1, 0.31, 8.36], [8.69, 0.33, 8.38], [7.92, 2.67, 9.23], [10.47, 2.65, 9.26], [9.47, 4.92, 9.87], [6.92, 4.9, 9.96], [9.61, 0.86, 10.72], [7.05, 0.87, 10.74], [6.14, 3.04, 11.79], [8.67, 3.09, 11.98], [7.83, 5.54, 12.12], [10.37, 5.42, 12.16], [6.9, 1.06, 13.37], [9.46, 1.07, 13.5], [6.8, 5.21, 14.29], [9.31, 5.2, 14.39], [10.36, 2.91, 14.89], [7.74, 2.89, 14.93], [8.56, 0.6, 15.83], [5.98, 0.62, 15.79], [8.52, 4.7, 16.65], [11.1, 4.69, 16.69], [9.46, 2.44, 17.36], [6.84, 2.43, 17.36], [7.69, 0.12, 18.22], [10.27, 0.12, 18.21], [10.26, 4.24, 19.06], [7.66, 4.24, 19.05], [6.0, 1.95, 19.76], [8.57, 1.97, 19.77], [11.15, 6.11, 20.6], [8.56, 6.08, 20.6], [9.33, 3.75, 21.45], [6.77, 3.76, 21.47], [7.79, 1.5, 22.1], [10.34, 1.52, 22.18], [15.65, 1.29, 2.07], [13.1, 1.29, 2.18], [12.0, 3.54, 2.69], [14.59, 3.58, 2.74], [13.81, 5.87, 3.61], [16.4, 5.87, 3.63], [13.86, 1.75, 4.44], [11.29, 1.74, 4.47], [12.93, 4.02, 5.15], [15.53, 4.03, 5.16], [14.7, 6.32, 6.0], [12.12, 6.33, 5.99], [12.14, 2.19, 6.84], [14.74, 2.19, 6.83], [16.4, 4.47, 7.55], [13.83, 4.46, 7.56], [11.27, 0.33, 8.39], [13.86, 0.34, 8.38], [13.07, 2.65, 9.24], [15.62, 2.64, 9.24], [14.65, 4.9, 9.89], [12.09, 4.88, 9.96], [14.76, 0.83, 10.72], [12.21, 0.86, 10.78], [11.27, 3.05, 11.83], [13.84, 3.07, 11.99], [13.0, 5.46, 12.12], [15.55, 5.45, 12.18], [12.06, 1.06, 13.38], [14.63, 1.08, 13.49], [11.92, 5.16, 14.29], [14.48, 5.18, 14.39], [15.5, 2.91, 14.93], [12.94, 2.88, 14.96], [13.76, 0.63, 15.88], [11.13, 0.6, 15.84], [13.68, 4.72, 16.66], [16.27, 4.71, 16.71], [14.61, 2.46, 17.4], [12.02, 2.42, 17.39], [12.87, 0.12, 18.25], [15.45, 0.11, 18.22], [15.42, 4.26, 19.07], [12.83, 4.25, 19.05], [11.16, 1.95, 19.77], [13.74, 1.97, 19.79], [16.32, 6.12, 20.6], [13.72, 6.09, 20.6], [14.5, 3.75, 21.46], [11.93, 3.77, 21.47], [12.95, 1.51, 22.11], [15.51, 1.51, 22.2], [3.02, 3.6, 13.44]]}, "run_times": ["search for forms and paths on the learned potential PET-MAD (181 atoms): 6,291 s on 16 vCPUs (AMD EPYC).", "r²SCAN relaxations of forms, paths and saddles in the DFT code, 8 runs (181 atoms): 13 to 155 s each on one H100.", "force constants on the learned potential PET-MAD, from which DFT's optimiser starts, 6 runs (181 atoms): 50 to 239 s each on 8 vCPUs (AMD EPYC, Intel Xeon).", "search for forms and paths on the learned potential PET-MAD, 8 runs (129 to 181 atoms): 3 to 1,121 s each on 8 vCPUs (AMD EPYC, Intel Xeon).", "r²SCAN single point, with a search for lower electronic states, in the DFT code, 15 runs (129 to 181 atoms): 32 to 63 s each on one H100.", "PBEsol stresses of the perfect crystal, for its lattice, in the DFT code (2 atoms): 5 s on 16 vCPUs (AMD EPYC).", "PBEsol single point, with a search for lower electronic states, in the DFT code, 6 runs (129 to 181 atoms): 18 to 25 s each on one H100.", "RPBE stresses of the perfect crystal, for its lattice, in the DFT code (2 atoms): 5 s on 16 vCPUs (AMD EPYC).", "RPBE single point, with a search for lower electronic states, in the DFT code, 6 runs (129 to 181 atoms): 22 to 30 s each on one H100.", "r²SCAN single point, with a search for lower electronic states, in the DFT code (180 atoms): 736 s on 16 vCPUs (AMD EPYC).", "PBEsol single point, with a search for lower electronic states, in the DFT code (180 atoms): 395 s on 16 vCPUs (Intel Xeon).", "RPBE single point, with a search for lower electronic states, in the DFT code (180 atoms): 368 s on 16 vCPUs (AMD EPYC).", "r²SCAN relaxations of forms, paths and saddles in the DFT code, 2 runs (129 atoms): 374 to 382 s each on 8 vCPUs (AMD EPYC 9755).", "r²SCAN single point, with a search for lower electronic states, in the DFT code (128 atoms): 28 s on one H200.", "PBEsol single point, with a search for lower electronic states, in the DFT code (128 atoms): 17 s on one H200.", "RPBE single point, with a search for lower electronic states, in the DFT code (128 atoms): 17 s on one H200."]}